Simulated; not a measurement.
{"formula": "Y2WO3(SeO3)3", "space_group": "P-1", "property": "orbital make-up of the electronic states", "method": {"name": "r²SCAN, with Löwdin's projections of the states", "program": "our DFT code", "known_error": "In our tests on 61 crystals, our DFT code and VASP agreed within 0.05 eV on a centre and 1 point on a share nine times in ten, but another choice of orbitals often changes a share by 10 to 60% of itself, and typically moves a centre by 0.1 eV, or by 0.3 for an early metal's d and 0.7 for a metal's p."}, "notes": ["Our DFT code projects the states on free atoms' orbitals, made orthogonal by Löwdin's method, and our own script averages over energy, so counts and shares are approximate.", "A shell's centre is the mean energy of the middle 80% of its filled states, over all its element's atoms, and its marks are the means around their 10% and 90% points. Its count includes its share of the bonds, so a formally empty shell has one too.", "What a shell has below the lowest energy that is counted, as in the 2s bands of N, O and F, is left out, so its count can be short.", "Energies are from the valence-band top, and states are counted down to −12 eV. A shell may have gaps between its marks, so its centre is a mean and needn't be a level. Weight in a distant band can pull a mark far out, and the centre too.", "The shares of the highest filled and the lowest empty state are means over any states that are degenerate with them. Those within 0.3 eV can differ, since a flatter band nearby can outweigh that state.", "The rest of the states lies in shells that aren't named, such as most elements' outer s, or in no orbital, as between the atoms. Most metals' empty p shells aren't projected on, so their neighbours' counts and shares take in part of that weight.", "The d shell of Y is wide enough to take in part of the neighbours' states, so its weight in the filled states can be too high.", "These states are calculated without spin–orbit coupling, which would split Se 4p and W 5d.", "The remaining notes are on the crystal's structure and ground state.", "In a wide-gap oxide of Ti, V, Nb, Ta, Mo or W, the gap in r²SCAN is typically 0 to 15% below the measured edge of absorption, by our tests."], "structure": {"cell": {"a": 6.518, "b": 7.101, "c": 10.737, "alpha": 84.99, "beta": 73.38, "gamma": 86.36}, "sites": [["Y", "2i", 0.2062, 0.1824, 0.1668], ["Y", "2i", 0.2681, 0.3615, 0.4918], ["W", "2i", 0.2765, 0.1043, 0.7929], ["Se", "2i", 0.2025, 0.6603, 0.2167], ["Se", "2i", 0.2105, 0.8588, 0.5071], ["Se", "2i", 0.3416, 0.6346, 0.8574], ["O", "2i", 0.0412, 0.1918, 0.3927], ["O", "2i", 0.0571, 0.8728, 0.1965], ["O", "2i", 0.0818, 0.6007, 0.3819], ["O", "2i", 0.1006, 0.4998, 0.1485], ["O", "2i", 0.1773, 0.8286, 0.8196], ["O", "2i", 0.2144, 0.1648, 0.9552], ["O", "2i", 0.2807, 0.0372, 0.5849], ["O", "2i", 0.3079, 0.3256, 0.7001], ["O", "2i", 0.3572, 0.6624, 0.5414], ["O", "2i", 0.4275, 0.3483, 0.2703], ["O", "2i", 0.4473, 0.7258, 0.9626], ["O", "2i", 0.452, 0.9778, 0.2328]], "relaxed_in": "r²SCAN", "starting_structure": "a guess, made by putting other elements into another crystal's structure, and relaxing or resizing it with learned potentials"}, "values": {"filled_shells": {"Y 4d": {"electrons_per_atom": 1.1, "centre_eV": -3.41, "lower_mark_eV": -6.6, "upper_mark_eV": -1.3}, "W 5d": {"electrons_per_atom": 3.1, "centre_eV": -4.14, "lower_mark_eV": -6.0, "upper_mark_eV": -2.5}, "Se 4p": {"electrons_per_atom": 2.1, "centre_eV": -4.84, "lower_mark_eV": -6.5, "upper_mark_eV": -1.2}, "O 2p": {"electrons_per_atom": 4.9, "centre_eV": -2.7, "lower_mark_eV": -5.8, "upper_mark_eV": -0.8}}, "shares_within_0.3_eV_of_the_valence_band_top_percent": {"O 2p": 77, "Se 4p": 10, "Y 4d": 1, "W 5d": 1, "the rest": 11}, "shares_within_0.3_eV_of_the_conduction_band_bottom_percent": {"W 5d": 47, "O 2p": 25, "Se 4p": 16, "Y 4d": 4, "the rest": 8}, "shares_of_the_highest_filled_state_percent": {"O 2p": 78, "Se 4p": 9, "Y 4d": 1, "W 5d": 1, "the rest": 11}, "shares_of_the_lowest_empty_state_percent": {"W 5d": 43, "O 2p": 27, "Se 4p": 19, "Y 4d": 4, "the rest": 8}}, "ground_state": {"method": "r²SCAN", "program": "our DFT code", "energy_above_hull_meV_per_atom": 0, "magnetic_order": "none"}, "run_times": {"this_property": ["Our DFT code, r²SCAN single point with density of states (36 atoms, 48 k-points, 432-point k-mesh for the density of states): 2.6 min on 16 vCPUs (AMD EPYC)."]}}